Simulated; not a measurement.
{"formula": "LaPd2Cu3", "space_group": "Cmmm", "property": "Bader charges", "method": {"name": "r²SCAN, with Bader's analysis of the density", "program": "our DFT code", "known_error": "In our tests on over 100 crystals, our DFT code's and VASP's mean charges of an element differed by 0.01 e in the median, and by about 0.3 e at most, in perchlorates, where our DFT code's match a calculation with all the electrons."}, "notes": ["Sites are numbered by element in the order of the structure's list, and are given only where an element's atoms differ by 0.05 e or more.", "A Bader charge is not an oxidation state: in a salt it's usually smaller, and in an alloy it also counts how the atoms share the space.", "Our own script averages the atoms' charges, and gives any maximum of the density on a bond between two like atoms of a non-metal or metalloid to those atoms.", "Electrons between the atoms, as in an electride, count as an atom's unless the density has a maximum there."], "values": {"mean_charges_e": {"La": 1.6, "Pd": -0.63, "Cu": -0.11}, "charges_of_unlike_sites_e": {"Cu1": -0.07, "Cu2": -0.13}, "mean_basin_volumes_Å3": {"La": 21.0, "Pd": 19.2, "Cu": 13.3}}, "structure": {"cell": {"a": 5.524, "b": 8.809, "c": 4.075}, "sites": [["La", "2a", 0, 0, 0], ["Pd", "4f", 0.25, 0.25, 0.5], ["Cu", "2c", 0.5, 0, 0.5], ["Cu", "4i", 0, 0.3471, 0]], "relaxed_in": "r²SCAN", "starting_structure": "a guess, made by putting other elements into another crystal's structure, and relaxing or resizing it with learned potentials"}, "ground_state": {"method": "r²SCAN", "program": "our DFT code", "energy_above_hull_meV_per_atom": 0, "magnetic_order": "none"}, "run_times": {"this_property": ["Our DFT code, r²SCAN single point with Bader charges (6 atoms, 864 k-points): 32 s on 4 vCPUs (AMD EPYC)."]}}